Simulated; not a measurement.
{"material": "Fd-3m SrPd₂(100) on Cmcm InVO₄(011)", "family": "metals on semiconductors and insulators", "design": {"substrate": "InVO4", "film": "SrPd2", "fit": 1}, "method": "One abrupt interface between two stoichiometric slabs in vacuum, at 0 K, with the film strained to the substrate. Indices are on the axes of each space group's standard setting. Each crystal was relaxed beforehand in r²SCAN+rVV10 in VASP. The learned potential PET-MAD ranked its faces and endings, and with D3 chose the arrangement, and but for magnetic metals and some other magnets set the film's thinning and inner displacements and each slab's far face, which DFT holds as they are. r²SCAN+rVV10 in our DFT code (PAW, 480 eV, dipole correction) relaxed up to 6 Å on each side of the interface, and the same atoms of each slab alone, for up to three pairs of endings. The values are those of the pair with the highest work of separation less the cost of its two cuts, which is the potential's less what the bare slabs gain in DFT. Band edges are those of the unstrained bulk crystals in HSE06, plus any spin–orbit shift from r²SCAN in VASP, lined up by the atoms' potentials in each slab's middle, and followed to the interface along any field there.", "check_against_measurements": {"summary": "The barriers were compared with published measurements on 249 pairs, whatever face was measured and with a pair's two barriers related by its measured gap, and were 0.45 eV off for electrons and 0.53 for holes (root mean square), with the largest misses on wide gaps. Their differences between two substrates under one metal beat predicting none, though for electrons only narrowly without the gaps of over 5 eV, but those between two metals on one substrate didn't: they were 0.44 eV off against 0.38, though 70% of those measured at 0.2 eV or more had the right sign. The works were compared with those of 62 pairs, mostly from liquid drops on ceramics or glass and then raised by 28% (the median by which the solid metals' calculated surface energies exceed their liquids' measured surface tensions), and were 0.76 J/m² too high on average, most of all on nitrides, SiC and diamond, and their differences were worse than predicting none (1.04 against 0.54 J/m²). The dipole is unchecked. Where two metals' barriers were calculated to differ by 0.65 eV or more, the measured difference was typically a third of that, so a ranking of metals is the calculation's, and may not hold in real contacts. The 25 electron barriers that were calculated at 0.6 eV or less, with 1.5 eV or more for holes, were 0.5 eV too low on average. About a fifth of the library was added after this comparison: most of its magnets, ordered alloys and semimetals, every crystal of over 24 atoms, and those with Pr, Nd or a noble gas. Eleven electron barriers with those metals, seven of them Cr's, were then 0.77 eV off, or 0.43 without Cr on BN, which was 2.2 eV too low. Three more were stopped unfinished.", "properties": {"electron barrier": {"bar": "missed, with an error in a change of substrate of 0.63 eV, against a bar of 0.40 and 1.31 for predicting no change", "least_change_taken_as_resolved": "0.65 eV"}, "hole barrier": {"bar": "missed, with an error in a change of substrate of 0.80 eV, against a bar of 0.40 and 1.71 for predicting no change", "least_change_taken_as_resolved": "0.8 eV"}}, "failed": {"a barrier's change between two metals on one substrate": "an error of 0.44 eV, against a bar of 0.40 and 0.38 for predicting no change", "work of separation": "an error in a change of 1.04 J/m², against a bar of 0.45 and 0.54 for predicting no change"}}, "known_limit": "An outer plane is only partly filled on InVO₄(011) (which keeps O₄ of a plane of O₆). Such a face's bare levels may be far from a real surface's, and so may the line-up where the crystals hardly bond. Against measurements of liquid metals on crystals with a gap, this method's works of separation did worse than predicting no change. They are those of ideal, clean faces, and can be many times the measured ones, above all on diamond, SiC and nitrides.", "warnings": ["Nothing tests whether the two crystals would react, or whether this interface could be grown. Other faces, endings or oxygen contents can give very different values."], "caution": "Some of these results are doubtful; see the notes after them.", "substrate": {"formula": "InVO4", "space_group": "Cmcm", "lattice_lengths_A": [5.751, 8.446, 6.621], "face": "(011)", "cells_in_the_ending": 1, "outer_planes_before_relaxing": "O₄, V at 0.6 Å, In₂ at 1.2 Å, V at 1.8 Å", "hse06_gap_eV": 4.65, "r2scan_rvv10_gap_without_spin_orbit_coupling_eV": 3.53, "spin_orbit_coupling_included": true, "bare_ionisation_energy_eV": 9.04, "bare_electron_affinity_eV": 4.39}, "film": {"formula": "SrPd2", "space_group": "Fd-3m", "lattice_lengths_A": [7.834, 7.834, 7.834], "face": "(100)", "cells_in_the_ending": 1, "outer_planes_before_relaxing": "Sr, Pd₂ at 1.0 Å, Sr at 2.0 Å, Pd₂ at 2.9 Å", "note": "The lattice lengths are the unstrained crystal's, and the bare levels the strained film's.", "bare_work_function_eV": 2.51}, "fit": "2 cells of SrPd₂(100) on 1 of InVO₄(011), with [011] along [100], in 61.7 Å² and 120 atoms; the film is strained by +3.8% and −3.1% in the plane and −0.2% along its normal", "values": {"electron_barrier_eV": 0.83, "hole_barrier_eV": 3.82, "work_of_separation_J_per_m2": 2.63, "shortest_distance_across_A": 2.39, "interface_dipole_eV": -2.72}, "standard_errors": {}, "definitions": {"electron_barrier_eV": "The substrate's conduction edge less the Fermi level.", "hole_barrier_eV": "The Fermi level less the substrate's valence edge.", "work_of_separation_J_per_m2": "The energy to part the interface into two relaxed slabs, with the film still strained.", "shortest_distance_across_A": "The shortest distance between an atom of the substrate and one of the film.", "interface_dipole_eV": "How far joining raises the film's levels against the substrate's, from where a common vacuum level puts them."}, "search": ["the learned potential PET-MAD, with D3's dispersion, relaxed 30 placings of 3 pairs of endings, and has a work of separation of 2.62 J/m² for this one", "InVO₄ ends, before relaxing and in one cell of its face, in O₄, V at 0.6 Å, In₂ at 1.2 Å, V at 1.8 Å", "SrPd₂ ends, before relaxing and in one cell of its face, in Sr, Pd₂ at 1.0 Å, Sr at 2.0 Å, Pd₂ at 2.9 Å"], "other_endings": ["in the same DFT with SrPd₂ ending in Pd₂, Sr at 1.0 Å, Pd₂ at 2.0 Å, Sr at 2.9 Å, which ranks 0.95 J/m² behind: electron barrier 1.59 eV, hole barrier 3.06 eV, dipole −2.12 eV and work of separation 1.55 J/m² (its joined cell's furthest atom, of In, moved 1.75 Å; less sure, for a rearranged joined cell)"], "bonding": "shortest distance across 2.39 Å (Sr–O, the film's atom first); contacts within 1.17 times their covalent radii and 0.7 Å of both atoms' shortest: Sr–O 22.7 per nm² at 2.39–3.03 Å, Pd–In 4.9 per nm² at 2.67–2.81 Å, Sr–V 3.2 per nm² at 2.93–2.95 Å", "structure": {"cell_A": [[5.751, 0.0, 0.0], [0.0, 10.732, 0.0], [0.0, 0.0, 43.2]], "symbols": "O O O O V In In V O O O O O O O O V In In V O O O O O O O O V In In V O O O O O O O O V In In V O O O O O O O O V In In V O O O O O O O O V In In V O O O O O O O O V In In V O O O O Pd Pd Sr Pd Pd Sr Pd Pd Sr Pd Pd Sr Pd Pd Sr Pd Pd Sr Pd Pd Sr Pd Pd Sr Pd Pd Sr Pd Pd Sr Pd Pd Sr Pd Pd Sr", "substrate_atoms": 84, "positions_from_the_learned_potential_A": [[4.36, 2.77, 7.14], [1.38, 2.78, 7.14], [0.0, 0.24, 7.05], [5.75, 5.44, 6.97], [5.75, 1.93, 7.64], [2.87, 3.68, 8.24], [0.0, 9.44, 8.3], [5.75, 5.78, 8.51], [5.75, 1.92, 9.32], [5.74, 7.51, 8.69], [1.52, 5.1, 9.22], [4.23, 5.1, 9.22], [1.41, 10.14, 9.74], [4.34, 10.14, 9.73], [2.87, 7.79, 9.77], [2.87, 2.27, 9.83], [2.88, 9.35, 10.32], [5.75, 0.58, 10.91], [2.87, 5.9, 10.75], [2.87, 2.47, 11.46], [2.88, 9.43, 11.97], [2.87, 4.08, 11.84], [4.34, 1.71, 12.09], [1.4, 1.71, 12.09], [4.27, 6.75, 12.25], [1.48, 6.75, 12.25], [0.0, 4.41, 12.4], [0.0, 9.78, 12.4], [0.0, 5.99, 12.89], [2.88, 7.93, 13.47], [0.0, 2.56, 13.47], [0.0, 9.87, 14.06], [0.0, 6.09, 14.55], [0.0, 0.72, 14.55], [1.48, 9.09, 14.66], [4.28, 9.09, 14.66], [1.4, 3.44, 14.89], [4.35, 3.44, 14.89], [2.88, 1.08, 15.0], [2.88, 6.44, 15.0], [2.88, 2.67, 15.49], [0.0, 4.61, 16.08], [2.88, 9.97, 16.08], [2.88, 6.54, 16.66], [2.88, 2.77, 17.16], [2.88, 8.13, 17.16], [4.35, 5.77, 17.27], [1.4, 5.77, 17.27], [4.28, 0.12, 17.49], [1.48, 0.12, 17.49], [0.0, 8.49, 17.6], [0.0, 3.12, 17.6], [0.0, 10.08, 18.1], [2.88, 1.28, 18.68], [0.0, 6.65, 18.68], [0.0, 3.22, 19.27], [5.74, 10.19, 19.78], [0.0, 4.8, 19.77], [1.47, 2.43, 19.9], [4.28, 2.43, 19.9], [1.41, 7.51, 20.12], [4.36, 7.51, 20.13], [2.88, 5.13, 20.16], [2.86, 10.54, 20.23], [2.88, 6.71, 20.7], [5.75, 8.72, 21.25], [2.87, 3.34, 21.25], [2.83, 10.62, 21.86], [2.89, 6.71, 22.34], [2.89, 1.46, 22.51], [4.2, 9.69, 22.56], [1.45, 9.79, 22.51], [4.26, 4.06, 22.76], [1.5, 3.96, 22.79], [0.02, 1.62, 23.11], [0.12, 7.23, 22.76], [5.72, 3.31, 23.33], [2.94, 4.68, 24.5], [4.91, 10.71, 24.4], [5.74, 7.07, 24.41], [0.1, 3.46, 25.0], [0.25, 8.7, 25.02], [1.32, 6.15, 25.0], [4.22, 6.41, 24.82], [4.98, 1.88, 36.23], [2.07, 1.88, 36.23], [0.65, 4.56, 35.94], [3.52, 0.53, 34.4], [3.53, 3.23, 34.4], [0.65, 1.88, 33.54], [2.06, 4.56, 32.55], [4.99, 4.56, 32.55], [3.52, 1.88, 31.62], [0.68, 3.21, 30.55], [0.66, 0.54, 30.55], [3.48, 4.5, 29.55], [5.0, 1.93, 28.64], [2.08, 1.81, 28.55], [0.59, 4.71, 27.1], [3.79, 0.56, 26.68], [3.5, 3.29, 26.73], [1.87, 1.64, 24.89], [4.98, 7.24, 36.23], [2.07, 7.24, 36.23], [0.65, 9.93, 35.94], [3.52, 5.89, 34.4], [3.53, 8.6, 34.4], [0.65, 7.25, 33.54], [2.06, 9.93, 32.55], [4.99, 9.93, 32.55], [3.52, 7.25, 31.62], [0.64, 8.6, 30.66], [0.63, 5.87, 30.65], [3.51, 10.01, 29.64], [4.93, 7.24, 28.86], [2.07, 7.21, 28.87], [0.62, 9.58, 27.39], [3.47, 6.07, 26.97], [3.45, 8.71, 27.07], [2.68, 8.24, 24.13]], "relaxed_positions_A": [[4.36, 2.77, 7.14], [1.38, 2.78, 7.14], [0.0, 0.24, 7.05], [5.75, 5.44, 6.97], [5.75, 1.93, 7.64], [2.87, 3.68, 8.24], [0.0, 9.44, 8.3], [5.75, 5.78, 8.51], [5.75, 1.92, 9.32], [5.74, 7.51, 8.69], [1.52, 5.1, 9.22], [4.23, 5.1, 9.22], [1.41, 10.14, 9.74], [4.34, 10.14, 9.73], [2.87, 7.79, 9.77], [2.87, 2.27, 9.83], [2.88, 9.35, 10.32], [5.75, 0.58, 10.91], [2.87, 5.9, 10.75], [2.87, 2.47, 11.46], [2.88, 9.43, 11.97], [2.87, 4.08, 11.84], [4.34, 1.71, 12.09], [1.4, 1.71, 12.09], [4.27, 6.75, 12.25], [1.48, 6.75, 12.25], [0.0, 4.41, 12.4], [0.0, 9.78, 12.4], [0.0, 5.99, 12.89], [2.88, 7.93, 13.47], [0.0, 2.56, 13.47], [0.0, 9.87, 14.06], [0.0, 6.09, 14.55], [0.0, 0.72, 14.55], [1.48, 9.09, 14.66], [4.28, 9.09, 14.66], [1.4, 3.44, 14.89], [4.35, 3.44, 14.89], [2.88, 1.08, 15.0], [2.88, 6.44, 15.0], [2.88, 2.67, 15.49], [0.0, 4.61, 16.08], [2.88, 9.97, 16.08], [2.88, 6.54, 16.66], [2.88, 2.77, 17.16], [2.88, 8.13, 17.16], [4.35, 5.77, 17.27], [1.4, 5.77, 17.27], [4.28, 0.12, 17.49], [1.48, 0.12, 17.49], [0.0, 8.49, 17.6], [0.0, 3.12, 17.6], [0.0, 10.08, 18.1], [2.88, 1.28, 18.68], [0.0, 6.65, 18.68], [0.0, 3.22, 19.27], [5.75, 10.2, 19.76], [0.0, 4.8, 19.77], [1.48, 2.44, 19.88], [4.28, 2.44, 19.88], [1.41, 7.54, 20.07], [4.37, 7.54, 20.08], [2.88, 5.14, 20.13], [2.91, 10.48, 20.15], [2.88, 6.73, 20.64], [5.75, 8.72, 21.27], [2.89, 3.37, 21.27], [2.89, 10.58, 21.8], [2.9, 6.78, 22.27], [2.93, 1.45, 22.38], [4.22, 9.69, 22.57], [1.5, 9.8, 22.45], [4.25, 4.12, 22.76], [1.56, 3.99, 22.82], [0.01, 1.73, 22.91], [0.19, 7.25, 22.76], [5.73, 3.34, 23.29], [2.94, 4.66, 24.54], [5.0, 10.66, 24.53], [5.7, 7.03, 24.4], [0.1, 3.35, 24.97], [0.19, 8.6, 25.1], [1.22, 6.06, 25.01], [4.13, 6.46, 24.73], [4.94, 1.81, 36.26], [2.03, 1.81, 36.26], [0.61, 4.5, 35.97], [3.48, 0.46, 34.43], [3.48, 3.17, 34.43], [0.6, 1.82, 33.57], [2.02, 4.5, 32.58], [4.94, 4.5, 32.58], [3.48, 1.82, 31.65], [0.62, 3.16, 30.59], [0.6, 0.48, 30.6], [3.44, 4.44, 29.58], [4.89, 1.84, 28.69], [1.98, 1.76, 28.61], [0.54, 4.59, 27.08], [3.6, 0.47, 26.73], [3.42, 3.17, 26.75], [1.95, 1.61, 24.64], [4.94, 7.18, 36.26], [2.03, 7.18, 36.26], [0.61, 9.87, 35.97], [3.48, 5.83, 34.43], [3.48, 8.54, 34.43], [0.6, 7.19, 33.57], [2.02, 9.87, 32.58], [4.94, 9.87, 32.58], [3.48, 7.18, 31.65], [0.59, 8.54, 30.67], [0.6, 5.81, 30.67], [3.46, 9.92, 29.66], [4.92, 7.17, 28.84], [2.0, 7.17, 28.86], [0.6, 9.63, 27.42], [3.44, 5.91, 27.01], [3.44, 8.59, 27.06], [2.59, 8.26, 24.13]], "largest_force_eV_per_A": 0.073}, "notes_on_the_results": {"warnings": ["The joined cell has rearranged, moving an atom of Sr in SrPd₂ by 2.8 Å, and another search could end elsewhere."]}, "run_times": ["structure search with the learned potential PET-MAD and D3 (120 atoms): 346 s on 16 vCPUs (AMD EPYC).", "r²SCAN+rVV10 potentials and edges of a bulk crystal in our DFT code (12 atoms): 9 s on 16 vCPUs (AMD EPYC).", "HSE06 band edges of a bulk crystal in our DFT code (12 atoms): 11 s on 16 vCPUs (Intel Xeon).", "r²SCAN+rVV10 relaxation of a slab in our DFT code, 5 runs (36 to 120 atoms): 30 to 535 s each on 16 vCPUs (AMD EPYC, Intel Xeon).", "r²SCAN+rVV10 single point of a slab in our DFT code, 5 runs (36 to 120 atoms): 36 to 794 s each on 16 vCPUs (AMD EPYC, Intel Xeon)."]}